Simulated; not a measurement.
{"formula": "Ti6Al2N", "space_group": "P-3m1", "property": "plasma frequency and Fermi velocity", "method": {"name": "r²SCAN", "program": "The DFT code and BoltzTraP2 26.3.1", "known_error": "In our tests on 28 metals, its plasma frequencies missed the measured ones by 13% in the median and were mostly too high, most of all in the magnets Fe and FeSn, at 1.7 and 2.6 times the measured."}, "notes": ["BoltzTraP2 interpolated the bands from 664 irreducible k-points. The sums over the Fermi surface are at 300 K, without spin–orbit coupling. The plasma frequency is Drude's, unscreened. All electrons are taken to have one mean free path λ, which isn't calculated. Correlations that make electrons heavier are left out.", "These are the figures of the magnetic order that is given, and can change much with that order."], "caution": "The crystal's structure or ground state is in some doubt; see the notes after the results.", "structure": {"cell": {"a": 5.778, "c": 4.707}, "sites": [["Ti", "6i", 0.168, 0.832, 0.2559], ["Al", "2d", "1/3", "2/3", 0.7551], ["N", "1a", 0, 0, 0]], "relaxed_in": "r²SCAN", "starting_structure": "a guess, made by putting other elements into another crystal's structure, and relaxing or resizing it with learned potentials"}, "values": {"plasma_frequency_eV": 1.95, "rms_fermi_velocity_1e5_m_per_s": 2.59, "resistivity_times_mean_free_path_1e-16_ohm_m2": 34.9, "lowest_plasma_frequency_eV": 1.58, "highest_plasma_frequency_eV": 2.54, "resistivity_times_mean_free_path_along_best_axis_1e-16_ohm_m2": 21.9, "resistivity_times_mean_free_path_along_worst_axis_1e-16_ohm_m2": 49.7}, "ground_state": {"method": "r²SCAN", "program": "dft", "energy_above_hull_meV_per_atom": 8, "magnetic_order": "antiferromagnetic", "kind_of_order_is_decided_in_this_method": false}, "notes_on_the_results": {"notes": ["The plasma frequency is 1.58 eV in the ab plane and 2.54 along c, with a root mean square of 1.95.", "The resistivity times λ is 49.7 × 10⁻¹⁶ Ω m² in the ab plane and 21.9 along c, with a harmonic mean of 34.9.", "The remaining notes are on the crystal's structure and ground state.", "The magnetic order is undecided, since the lowest states are too close to rank with confidence. Only some starts reach its moments, and DFT often gives such a metal moments that the real one lacks, so this one's may not be real."]}, "run_times": {"this_property": ["r²SCAN single point with band energies, 7 runs (18 atoms, 450 k-points, spin-polarised): from 14 s (bands at 40 k-points) to 97 s (bands at 664 k-points) on 16 vCPUs (AMD EPYC), summing to 5.2 min.", "BoltzTraP2, band interpolation and Boltzmann transport, 4 runs (18 atoms, 22 bands): from 6 s (40 irreducible k-points) to 9 s (664 irreducible k-points) on 4 vCPUs (Intel Xeon), summing to 27 s.", "Together these used 84 vCPU-minutes."]}}